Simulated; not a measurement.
{"title": "Ordered monolayers of R–NH₂ (R = dodecyl) on bare tetragonal W₂N(001), of the β-Mo₂N type, with an N-rich top layer", "method": "Plane-wave PAW DFT in VASP 6.6.1, at 0 K with no vibrations. rev-vdW-DF2 relaxed the structures, and r²SCAN+rVV10, optB88-vdW and BEEF-vdW are single points on those. The three vdW-DFs use VASP's recommended PAW datasets at 500 eV, and r²SCAN+rVV10 harder ones at 600 eV. The single points have real-space projectors, a dipole correction and on a metal a finer mesh of k-points than the relaxations. Smearing is Gaussian, of 0.15 eV on a metal and otherwise 0.03, and energies are extrapolated to none. At each density, rigid molecules with extended chains were packed from random starts, the learned potential PET-MAD-S with D3 relaxed and varied the best of those, and DFT relaxed the lowest few. The free molecule is the lowest of up to four conformers, with its chain extended.", "known_errors": "This kind of calculation missed our marks against measured monolayers, each of which was compared at its measured density, or else at the one with the lowest energy per molecule. For 33 layers the change of work function was off by 0.5 to 0.6 eV (69 to 87%, by the functional), mostly too negative, which is about as poor as guessing one value. Only 8 of those were measured from a clean face, and there rev-vdW-DF2 was off by 0.4 eV (56%). The tilts of 22 were off by 23° (109%), mostly too large. The thicknesses of 13 were off by 18%, and the densities of 18 by 19%, both mostly too small. The energies are unchecked. A second, harder search of 55 random layers found a packing over 0.1 eV lower for 3 of them, by up to 0.3 eV (16%). It moved their changes of work function, which depend strongly on the packing, by about 0.14 eV (12%) on average, and by up to 1.6 eV. Finer k-points moved 16 layers' energies by at most 0.02 eV (0.3% on average). The layer is a perfect crystal with at most three molecules in its cell, on a flat face. So small a cell can space the heads unevenly, which overstates a layer's crowding. A real layer has disordered chains, domains and pinholes, and may rebuild the face, as thiolates do on Cu, Ag and Au by binding adatoms. The search started from the stated form of the head, with acidic protons free to move, so another form may be lower. No barrier to forming the layer, or to its falling apart, was calculated. The energies leave out the entropy that a gas loses on binding, and any solvent, so they don't by themselves say which density forms. ", "face": {"name": "bare tetragonal W₂N(001), of the β-Mo₂N type, with an N-rich top layer", "made": "The slab was cut from the bulk crystal, with 4 atomic layers. The lowest 2 are held at the bulk's places. A wide search with a learned potential then found this form, in which the second layer's N have moved up into the top one. In rev-vdW-DF2, in our DFT code and a larger cell, it's 2.9 eV per nm² lower than the relaxed cut. It keeps the lattice constants of r²SCAN+rVV10, and was relaxed again in each layer's own cell.", "caveat": "This ordered crystal is a model of the cubic phase, whose N atoms are disordered. In r²SCAN+rVV10 this slab can have weak magnetic moments, which may be an artefact of the functional. The values here are with no spin. A layer may bind the face as it was cut so much more strongly as to undo this form, which the search didn't try."}, "molecule": {"formula": "C₁₂H₂₇N", "smiles": "NCCCCCCCCCCCC", "R": "dodecyl"}, "equation": "R–NH₂ → RNH₂*", "notation": "* marks what is on the face, and a negative energy is downhill from the clean face and the gas. A tilt is from the face's normal, and the thickness runs from the clean face's highest atom to each molecule's highest, both other than H, and is averaged over the cell's molecules. The change of work function is that of the vacuum level over the face, against that under the slab.", "layers": [{"molecules_per_nm²": 5.46, "area_per_molecule_Å²": 18.3, "molecules_in_the_cell": 1, "k_points": "10×10", "energy_of_the_equation_per_molecule_eV": {"rev-vdW-DF2": -2.09, "r²SCAN+rVV10": -2.27, "optB88-vdW": -2.5, "BEEF-vdW": -1.39}, "energy_per_area_in_rev-vdW-DF2_eV_per_nm²": -11.4, "change_of_work_function_eV": {"rev-vdW-DF2": -2.41, "r²SCAN+rVV10": -2.36, "optB88-vdW": -2.39}, "work_function_of_the_clean_slab_eV": {"rev-vdW-DF2": 4.0, "r²SCAN+rVV10": 3.64, "optB88-vdW": 4.0, "BEEF-vdW": 3.95}, "tilt_of_each_tail_degrees": [22], "thickness_Å": 16.1, "gauche_bonds_within_the_cell's_tails": 0, "each_molecule's_bonds_to_the_face_Å": ["N–W 2.26"], "packings_relaxed_with_the_potential": 62, "DFT's_other_packings_above_it_eV_per_molecule": [0.0, 0.03]}, {"molecules_per_nm²": 3.64, "area_per_molecule_Å²": 27.5, "molecules_in_the_cell": 2, "k_points": "5×7", "energy_of_the_equation_per_molecule_eV": {"rev-vdW-DF2": -2.2, "r²SCAN+rVV10": -2.38, "optB88-vdW": -2.58, "BEEF-vdW": -1.55}, "energy_per_area_in_rev-vdW-DF2_eV_per_nm²": -8.0, "change_of_work_function_eV": {"rev-vdW-DF2": -2.05, "r²SCAN+rVV10": -1.98, "optB88-vdW": -2.06}, "work_function_of_the_clean_slab_eV": {"rev-vdW-DF2": 4.02, "r²SCAN+rVV10": 3.65, "optB88-vdW": 4.02, "BEEF-vdW": 3.97}, "tilt_of_each_tail_degrees": [52, 51], "thickness_Å": 11.6, "gauche_bonds_within_the_cell's_tails": 0, "each_molecule's_bonds_to_the_face_Å": ["N–W 2.27", "N–W 2.27"], "packings_relaxed_with_the_potential": 80, "DFT's_other_packings_above_it_eV_per_molecule": [0.01, 0.04]}], "between_the_densities": {"molecules_per_nm²_with_the_lowest_energy_per_molecule": {"rev-vdW-DF2": 3.64, "r²SCAN+rVV10": 3.64, "optB88-vdW": 3.64, "BEEF-vdW": 3.64}, "one_density_is_within_0.05_eV_of_the_lowest_in_every_method": true, "energy_of_each_added_molecule_eV": {"from 3.64 to 5.46 per nm²": {"rev-vdW-DF2": -1.9, "r²SCAN+rVV10": -2.0, "optB88-vdW": -2.3, "BEEF-vdW": -1.1}}, "note": "An added molecule's energy is a small difference between two layers, which magnifies their errors several times."}, "structure_of_one_layer": {"molecules_per_nm²": 5.46, "cell_Å": [[3.026, -3.026, 0.0], [3.026, 3.026, 0.0], [0.0, 0.0, 42.0]], "atoms_Å": ["W 3.03 -0.00 1.00 held", "N 1.51 -1.51 1.14 held", "W 0.00 0.00 1.29 held", "W 1.51 1.51 2.96 held", "N 3.03 0.00 3.10 held", "W 1.51 -1.51 3.25 held", "W -0.03 -0.01 5.08", "W 3.08 -0.02 5.16", "W 4.55 1.60 7.00", "W 4.58 -1.65 7.01", "N -0.08 -0.02 7.18", "N 3.16 -0.05 7.29", "N 1.71 -1.69 9.24", "C 0.75 -1.31 10.30", "C 1.02 -2.06 11.60", "C -0.00 -1.82 12.71", "C 0.28 -2.66 13.95", "C -0.74 -2.48 15.08", "C -0.44 -3.33 16.31", "C -1.45 -3.16 17.44", "C -1.14 -4.01 18.67", "C -2.14 -3.83 19.81", "C -1.83 -4.68 21.04", "C -2.84 -4.49 22.18", "C -2.53 -5.33 23.42", "H 1.80 -2.72 9.23", "H 2.66 -1.32 9.45", "H 0.81 -0.21 10.43", "H -0.26 -1.54 9.91", "H 1.05 -3.14 11.36", "H 2.04 -1.81 11.97", "H -0.02 -0.75 12.98", "H -1.02 -2.06 12.33", "H 0.32 -3.73 13.67", "H 1.29 -2.41 14.33", "H -1.75 -2.73 14.70", "H -0.78 -1.41 15.37", "H 0.58 -3.08 16.69", "H -0.40 -4.40 16.01", "H -1.49 -2.09 17.74", "H -2.46 -3.41 17.07", "H -0.12 -3.76 19.04", "H -1.10 -5.08 18.38", "H -2.18 -2.77 20.10", "H -3.16 -4.08 19.44", "H -0.82 -4.44 21.41", "H -1.81 -5.75 20.76", "H -2.86 -3.42 22.46", "H -3.85 -4.73 21.81", "H -1.55 -5.07 23.85", "H -3.29 -5.17 24.21", "H -2.52 -6.41 23.18"]}, "run_times": ["rev-vdW-DF2 relaxation of a molecule in VASP, with the learned potential PET-MAD-S choosing the steps, 2 runs (40 atoms): 335 to 375 s each on 32 vCPUs (AMD EPYC).", "single points of a molecule in VASP, in rev-vdW-DF2, optB88-vdW, BEEF-vdW (40 atoms): 439 s on 32 vCPUs (AMD EPYC).", "single points of a molecule in VASP, in r²SCAN+rVV10 (40 atoms): 391 s on 32 vCPUs (AMD EPYC).", "search over packings with the learned potential PET-MAD-S and D3 (52 atoms): 190 s on 16 vCPUs (AMD EPYC).", "rev-vdW-DF2 relaxation in VASP, with the learned potential PET-MAD-S choosing the steps, 6 runs (52 to 116 atoms): 1,101 to 12,683 s each on 32 vCPUs (AMD EPYC, Intel Xeon).", "rev-vdW-DF2 relaxation in VASP, with the learned potential PET-MAD-S choosing the steps, 4 runs (12 to 36 atoms): 463 to 10,169 s each on 16 vCPUs (AMD EPYC, Intel Xeon).", "single points in VASP, in rev-vdW-DF2, optB88-vdW, BEEF-vdW, 2 runs (52 to 116 atoms): 1,570 to 5,805 s each on 32 vCPUs (AMD EPYC).", "single points in VASP, in r²SCAN+rVV10, 4 runs (12 to 116 atoms): 862 to 6,582 s each on 32 vCPUs (AMD EPYC, Intel Xeon).", "single points in VASP, in rev-vdW-DF2, with spin, 2 runs (52 to 116 atoms): 1,143 to 3,592 s each on 32 vCPUs (AMD EPYC).", "single points in VASP, in rev-vdW-DF2, optB88-vdW, BEEF-vdW, 2 runs (12 to 36 atoms): 933 to 5,066 s each on 16 vCPUs (AMD EPYC).", "search over packings with the learned potential PET-MAD-S and D3 (116 atoms): 518 s on 32 vCPUs (AMD EPYC)."]}